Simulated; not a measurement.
{"reaction": "MoO2Br2 + Si(OH)3(Si(OH)3) → Mo(OSi(OH)3)2Br2", "site": "Si(OH)3(Si(OH)3) stands for an oxygen vacancy, which is an Si–Si bond. The surface is silica.", "what": "[3+2] addition. It breaks Si–Si, and makes Si–O and Si–O.", "about": "In area-selective deposition, unwanted growth often starts at a few sites or flaws of the surface that should stay bare. This is one first reaction at such a site, of a precursor, a fragment of one, an inhibitor, a co-reactant or a by-product. The second reactant is a small molecule that stands for one site of a surface, and its other groups only cap the bonds that would go on into the solid. It's free in the gas, so it lacks the solid's stiffness, crowding and neighbouring sites, and a cap that bends round and binds can set a value or a trend. Each molecule is taken as a monomer, though some dimerise, as many of Al's do. The entropies and rates are those of two free molecules, so they don't give a chance of sticking to a surface. The reaction was listed by rule, so the same pair may react faster in another way, and its molecules may never have been made. A complex may be held by a cap, and needn't be the lowest. Formulas show which atoms were joined at the start, and no multiple bonds.", "method": {"program": "PySCF 2.15.1, in Gaussian basis sets with density fitting. Elements beyond Kr have scalar-relativistic core potentials, and lighter ones no relativity.", "search": "The learned potential OrbMol-v2 searched each molecule's shapes, conformers and spins. It sought the path from random guesses with the bonds half made, and by drawing the free molecules together, and followed each saddle down on both sides. Isomers of one complex are taken to interconvert freely.", "structures": "The lowest few forms of each molecule and the lowest path's saddles were relaxed in ωB97X-D3(BJ), in def2-TZVP with def2-SVP on C and H. So were that path's intermediates, and the reactants' complex and the deepest one where the potential binds them by over 34 kJ/mol, in one whole spin. That functional also gave the harmonic vibrations (by finite differences), the dipoles, the Mayer bond orders and the Hirshfeld charges, whose free atoms are spherical, spin-restricted Hartree–Fock ones.", "energies": "Single points on those structures in def2-TZVPD, with no counterpoise correction. ωB97M-V is the main method, and each molecule has the spin that is lowest in it. Open shells are unrestricted, and so is a singlet saddle, pair's complex or molecule with a partly filled d shell, where ωB97X-D3(BJ) finds that lower. Those states were tested for stability only in that functional, from which the others start. The d⁰ molecules of Cr, Ru and Os were tested too, unless a doubt says otherwise, but are taken as open shells only where all four functionals prefer that by 8 kJ/mol or more, since exact exchange favours it. Other singlet molecules are restricted and untested. r²SCAN has no exact exchange, and usually puts barriers too low. Spin–orbit coupling is left out, but for the levels of free O, OH and halogen atoms, which are from separate first-order PBE0 runs in our DFT code.", "thermal_terms": "Ideal gases at 1 bar, of rigid rotors with unscaled harmonic vibrations, each in one conformer. The entropy of modes under about 100 cm⁻¹ is damped by Grimme's formula. All the methods share these terms."}, "known_errors": ["Against measurements on small molecules, ωB97M-V missed three of our five marks. Its reaction enthalpies are off by 7 kJ/mol on average (8%) in 27 cases with no transition metal, which passed, and by 20 (24%) in 14 with one, which missed. Its 16 rates of abstraction are off threefold on average, which passed. Its 12 other rates are off twentyfold, and their changes between like cases by 106%, which missed. The worst are its only two of transition metals: Ti(NMe2)4 with NH3 is ten million times too slow, for no known reason, and Fe(CO)4 with H2, which changes spin, 20,000 times too fast. Its 20 activation energies are off by 7 kJ/mol (42%), which missed. In that order CCSD(T), which lacks that Ti case, is off by 6%, 16%, elevenfold, eightfold and 21%. Four more cases have no calculated rate. Nearly all the rates are of silanes and germanes, and none is of Mo, W, Ru, Rh or Ir, nor of an exchange between centres, a silylation, an addition to an oxo or a transfer of O.", "In 47 random cases with a rate, most of them small, a separate search from other random starts gave one over ten times higher in 1 (2%), by 300,000 times, and over ten times lower in 2.", "DFT refines only the potential's lowest saddle for a stage, unless that fails. ", "No site's model was checked against a measurement on a surface. So a small difference between two sites may be chance."], "molecules": {"MoO2Br2": {"spin": "singlet", "charges_e": ["Mo +0.83"], "dipole_D": 1.25, "symmetry_number": 2}, "Si(OH)3(Si(OH)3)": {"spin": "singlet", "reacting_bonds": ["Si–Si 2.32 Å, order 0.88"], "charges_e": ["Si +0.42"], "dipole_D": 0.12, "symmetry_number": 2}, "Mo(OSi(OH)3)2Br2": {"spin": "triplet", "reacting_bonds": ["Si–O 1.64 Å, order 1.14", "Si–O 1.63 Å, order 1.11"], "charges_e": ["Mo +0.69", "Si +0.58", "Si +0.56"], "dipole_D": 4.65, "symmetry_number": 1}}, "the_parted_bond_in_the_product": "Si–Si 4.34 Å, order 0.00", "reaction_enthalpy_at_298_K_kJ_mol": {"ωB97M-V": -333.1, "PW6B95-D3(BJ)": -303.9, "PBE0-D3(BJ)": -294.8, "r²SCAN-D4": -263.0, "range": "70.1 kJ/mol, 23% of their mean size", "signs": "agree"}, "of_which_zero_point_kJ_mol": 11.6, "reaction_entropy_at_298_K_J_mol_K": -201.4, "ωB97M-V_reaction_free_energy_at_1_bar_kJ_mol": {"100 °C": -257.0, "200 °C": -235.6, "300 °C": -214.0, "400 °C": -192.5}, "paths": [{"whole_spin": "singlet", "tries": 576, "path": "None was found, which doesn't show that the reaction is slow."}, {"whole_spin": "triplet", "tries": 576, "path": "None was found, which doesn't show that the reaction is slow."}], "doubts": ["Some of these results are doubtful; see the notes after them."], "notes_on_the_results": {"doubts": ["In the product the new group has bent back and binds the metal again (Mo–O 2.28 Å, order 0.31), which lowers its enthalpy and entropy. A surface may not allow that, unless it's by a neighbouring group of the site itself."]}, "run_times": ["search over shapes, conformers and spins, with the learned potential OrbMol-v2, 3 runs (5 to 19 atoms): 17 to 296 s each on 4 vCPUs (AMD EPYC, Intel Xeon).", "ωB97X-D3(BJ) relaxations and vibrations, and single points in four functionals, in PySCF, 2 runs (5 to 14 atoms): 280 to 511 s each on 8 vCPUs (AMD EPYC).", "ωB97X-D3(BJ) relaxations and vibrations, and single points in four functionals, in PySCF (19 atoms): 11,621 s on 32 vCPUs (AMD EPYC).", "search for a reaction's path, with the learned potential OrbMol-v2, 4 runs (19 atoms): 905 to 2,784 s each on 16 vCPUs (AMD EPYC, Intel Xeon).", "ωB97X-D3(BJ) relaxation of a complex, its vibrations, and single points in four functionals, in PySCF (19 atoms): 4,304 s on 32 vCPUs (Intel Xeon)."]}